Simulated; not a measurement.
{"material": "amorphous Ge₃₇Sb₆Si₆Se₃₆.₇Te₁₄.₃", "family": "chalcogenide glasses", "design": {"Ge": 37, "As": 0, "Sb": 6, "Si": 6, "Ga": 0, "chalcogens": {"Se": 72, "Te": 28}}, "nominal_atomic_percent": {"Ge": 37, "Sb": 6, "Si": 6, "Se": 36.72, "Te": 14.28}, "method": "One small cell of this glass, which a learned potential quenched from the melt. r²SCAN-D3 in the DFT code relaxed the atoms without spin, in a cell whose volume the potential had set, and HSE06 was run on the result. A gap lies between a cell's highest filled and lowest empty levels at Γ. The gap without tail states leaves about four orbitals per hundred atoms out of each band. The formation energy is from the elements' crystals, with no correction. The quench is many orders of magnitude faster than any real melt's, and the glass has no hydrogen or pores, so a deposited film may be denser or lighter. This composition may crystallise or unmix when it is really melted. In tests r²SCAN-D3 lowered the potential's resting cells by 20 to 75 meV/atom, so the potential's structures are approximate.", "check_against_measurements": "None of these values has been checked against measurements.", "atoms_in_the_cell": {"Ge": 29, "Sb": 4, "Se": 29, "Si": 5, "Te": 11}, "shows_crystalline_order": false, "formation_energy_ev_per_atom": -0.107, "r2scan_gap_ev": 0.785, "r2scan_gap_without_tail_states_ev": 1.401, "hse06_gap_ev": 1.064, "hse06_gap_without_tail_states_ev": 1.758, "relaxation": {"converged": true, "steps": 13, "energy_change_ev": -2.316, "largest_force_left_ev_per_angstrom": 0.056}, "structure_from_the_learned_potential": {"cubic_cell_side_angstrom": 13.159, "positions_angstrom": {"Ge": [[7.514, 4.096, 9.456], [9.265, 11.754, 11.863], [6.33, 10.231, 2.613], [12.003, 13.151, 9.249], [10.068, 9.468, 1.788], [8.659, 0.591, 8.33], [7.438, 13.098, 12.806], [9.908, 6.78, 10.512], [9.377, 2.952, 5.681], [4.01, 0.732, 8.47], [4.933, 8.759, 5.573], [7.245, 11.866, 5.469], [10.759, 7.232, 2.62], [4.636, 9.709, 12.408], [3.601, 8.29, 1.165], [1.98, 6.29, 7.583], [3.701, 3.341, 8.399], [2.23, 6.403, 5.073], [4.442, 11.379, 9.053], [11.672, 3.2, 9.288], [5.865, 11.461, 0.561], [4.926, 4.342, 6.422], [8.834, 11.599, 9.477], [11.72, 11.282, 1.243], [10.629, 4.383, 7.275], [3.997, 7.164, 8.953], [9.699, 5.02, 2.113], [6.721, 10.333, 9.12], [6.839, 2.858, 5.751]], "Sb": [[1.711, 8.426, 3.21], [10.081, 3.717, 12.881], [2.178, 5.174, 11.679], [10.059, 0.387, 6.056]], "Se": [[10.585, 7.541, 4.99], [3.14, 10.891, 11.035], [7.441, 4.823, 2.932], [11.708, 5.069, 11.069], [5.209, 3.329, 0.768], [3.036, 0.777, 6.182], [5.881, 0.929, 11.218], [6.412, 1.097, 7.501], [11.313, 12.929, 2.966], [10.911, 10.991, 8.516], [8.542, 10.493, 3.453], [5.728, 7.96, 2.338], [8.996, 5.849, 8.271], [4.987, 11.182, 4.379], [8.502, 1.507, 1.19], [12.452, 1.383, 6.742], [4.398, 4.766, 10.301], [6.018, 1.501, 3.929], [0.253, 5.038, 4.695], [4.063, 12.907, 1.209], [3.523, 5.968, 0.573], [11.473, 12.491, 12.301], [0.944, 11.206, 1.626], [9.307, 2.293, 9.954], [3.779, 4.737, 4.373], [5.663, 6.452, 7.261], [1.135, 12.336, 8.926], [0.546, 11.314, 5.337], [1.428, 4.008, 8.176]], "Si": [[4.444, 1.445, 12.924], [11.922, 6.045, 6.08], [0.34, 12.53, 3.397], [6.855, 2.722, 2.219], [1.044, 13.028, 6.769]], "Te": [[2.108, 2.172, 12.089], [1.624, 1.529, 3.393], [0.281, 2.542, 1.174], [13.126, 7.058, 1.526], [3.203, 9.653, 7.484], [8.728, 9.332, 12.754], [12.871, 7.492, 7.92], [7.969, 5.325, 11.906], [7.389, 9.43, 6.765], [10.92, 3.243, 3.556], [6.116, 8.243, 10.672]]}}, "structure_relaxed_by_dft": {"cubic_cell_side_angstrom": 13.159, "positions_angstrom": {"Ge": [[7.587, 4.157, 9.277], [9.203, 11.711, 11.898], [6.381, 10.251, 2.669], [11.785, 12.634, 9.24], [10.072, 9.41, 1.793], [8.663, 0.589, 8.279], [7.49, 13.082, 12.966], [9.919, 6.919, 10.246], [9.368, 3.062, 5.535], [2.823, 0.948, 8.928], [5.122, 8.609, 5.756], [7.029, 12.2, 5.48], [10.984, 7.206, 2.577], [4.626, 9.773, 12.468], [3.762, 8.177, 1.136], [2.045, 6.392, 7.583], [3.831, 3.296, 8.523], [2.288, 6.377, 5.036], [3.989, 11.59, 9.164], [11.8, 3.196, 9.276], [5.853, 11.48, 0.646], [4.986, 4.473, 6.625], [8.626, 11.633, 9.548], [11.714, 11.258, 1.262], [10.745, 4.336, 7.219], [3.768, 7.376, 9.147], [9.958, 4.994, 1.927], [6.385, 10.598, 9.246], [6.91, 2.904, 6.061]], "Sb": [[1.867, 8.428, 3.131], [10.18, 3.848, 12.608], [2.363, 4.957, 11.505], [9.917, 0.425, 5.931]], "Se": [[10.675, 7.566, 4.898], [2.92, 10.783, 11.2], [7.672, 4.924, 2.707], [11.726, 5.235, 10.883], [5.352, 3.323, 0.81], [2.738, 0.813, 6.445], [6.024, 0.873, 11.3], [6.345, 0.845, 7.474], [11.331, 12.917, 2.928], [10.55, 10.61, 8.583], [8.627, 10.454, 3.469], [5.893, 7.965, 2.312], [9.065, 5.858, 8.089], [4.985, 11.179, 4.401], [8.648, 1.449, 1.295], [12.294, 1.119, 6.871], [4.66, 4.639, 10.386], [6.038, 1.767, 4.064], [0.352, 4.969, 4.733], [4.11, 12.959, 1.324], [3.57, 5.872, 0.555], [11.424, 12.383, 12.288], [0.933, 11.334, 1.36], [9.29, 2.369, 9.813], [4.031, 4.804, 4.47], [5.666, 6.599, 7.605], [0.803, 11.588, 8.644], [0.764, 11.253, 4.977], [1.531, 4.095, 8.394]], "Si": [[4.54, 1.458, 12.964], [11.985, 6.014, 6.014], [0.429, 12.654, 3.185], [7.008, 2.774, 2.253], [0.864, 12.738, 6.674]], "Te": [[2.246, 2.122, 12.148], [1.576, 1.742, 3.219], [13.109, 2.772, 1.257], [0.184, 6.951, 1.492], [3.253, 9.539, 7.454], [8.767, 9.277, 12.752], [12.849, 7.509, 7.864], [7.982, 5.397, 11.752], [7.308, 9.723, 6.956], [11.039, 3.078, 3.282], [6.152, 8.442, 10.752]]}}, "run_times": ["a learned potential's quench at 0.5 K/ps in LAMMPS, 4 melts to a run, 4 runs (400 atoms): 6,237 to 6,604 s each on 4 vCPUs (AMD EPYC).", "a learned potential's quench of 6 small cells in LAMMPS (78 atoms): 267 s on 4 vCPUs (AMD EPYC).", "r²SCAN-D3 relaxation, 6 runs (78 to 81 atoms): 95 to 190 s each on 16 vCPUs (AMD EPYC).", "r²SCAN-D3 single point, 6 runs (78 to 81 atoms): 13 to 15 s each on 16 vCPUs (AMD EPYC).", "HSE06 single point, 6 runs (78 to 81 atoms): 36 to 54 s each on 16 vCPUs (AMD EPYC)."]}